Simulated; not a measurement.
{"series": "Slip in L1₂ Cu3Pt", "what_changes": "the fault or slip", "about": "These values are gathered from the members' own records, and the series may have further members that aren't given here. A pair of members is compared in the methods that have both. The methods disagree on it if two put it in opposite orders, each by more than any stated margin, and it's otherwise too close to tell if one is within that margin. Signs are counted likewise. A percentage is null where the mean size is within the margin. Agreement between methods doesn't show that they're right.", "quantities": [{"quantity": "the highest energy on the straight path, in mJ/m²", "methods_and_checks": ["r²SCAN relaxed a member in the DFT code, with plane waves and PAW, and any other functional is a single point on that structure, scaled to its own volume but for HSE06 and TASK. The energy of slip hasn't been checked against measurements."], "members": [{"member": "slip by 1/2[1 -1 0] on (1 1 1)", "r2SCAN": 622.0, "PBEsol": 649.0, "RPBE": 532.0, "LDA": 675.0}, {"member": "slip by 1/2[1 1 0] on (0 0 1)", "r2SCAN": 850.0, "PBEsol": 926.0, "RPBE": 731.0, "LDA": 959.0}, {"member": "slip by 1/6[1 1 -2] on (1 1 1)", "r2SCAN": 201.0, "PBEsol": 201.0, "RPBE": 170.0, "LDA": 209.0}], "agreement": {"margin": 5.0, "all methods": {"on_each_member's_sign": {"agree": 3, "disagree": 0}, "on_each_pair's_order": {"agree": 3, "disagree": 0}}, "PBEsol against r2SCAN": {"on_each_member's_sign": {"agree": 3, "disagree": 0}, "on_each_pair's_order": {"agree": 3, "disagree": 0}, "mean_difference": 34.3, "mean_absolute_difference_as_percent_of_the_mean_size": 6.2, "mean_absolute_difference_in_changes_between_members_as_percent_of_their_mean_size": 11.7}, "RPBE against r2SCAN": {"on_each_member's_sign": {"agree": 3, "disagree": 0}, "on_each_pair's_order": {"agree": 3, "disagree": 0}, "mean_difference": -80.0, "mean_absolute_difference_as_percent_of_the_mean_size": 14.3, "mean_absolute_difference_in_changes_between_members_as_percent_of_their_mean_size": 13.6}, "LDA against r2SCAN": {"on_each_member's_sign": {"agree": 3, "disagree": 0}, "on_each_pair's_order": {"agree": 3, "disagree": 0}, "mean_difference": 56.7, "mean_absolute_difference_as_percent_of_the_mean_size": 10.2, "mean_absolute_difference_in_changes_between_members_as_percent_of_their_mean_size": 15.6}}}]}